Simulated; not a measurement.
{"formula": "Gd3Lu13O24", "space_group": "C2", "property": "refractive index and optical absorption", "method": {"name": "r²SCAN by independent particles, moved to HSE06's gap, without excitons, local fields, phonons or spin–orbit coupling", "program": "dft", "known_error": "We have no test on magnets, and in our tests on 54 other crystals with direct gaps over 1.2 eV, it missed the refractive index measured below the gap by 3% on average."}, "notes": ["In a magnet one shift for all transitions is crude, and those within an ion's own shell, which colour many such crystals, are missing. r²SCAN misplaces the f levels of Gd, so the transitions from or to them are unreliable.", "r²SCAN puts lutetium's filled 4f level too high, so it may form the valence top here or mix into it, where a real crystal's doesn't.", "The remaining notes are on the crystal's structure and ground state.", "The gap in r²SCAN is typically 20 to 30% too narrow, by our tests.", "r²SCAN can choose the wrong magnetic order, or give one to a crystal that really has none."], "caution": "The crystal's structure or ground state is in some doubt; see the notes after the results.", "values": {"refractive_index_at_long_wavelengths": 1.94, "electronic_permittivity": 3.75, "refractive_index_at_589_nm": 1.96, "birefringence_at_long_wavelengths": 0.002, "birefringence_at_589_nm": 0.002, "abbe_number": 47, "onset_of_direct_absorption_at_1_per_μm_eV": 5.29, "onset_above_band_gap_eV": 0.06, "onset_of_direct_absorption_at_10_per_μm_eV": 6.38, "direct_absorption_at_589_nm_per_μm": 0, "efficiency_of_an_ideal_solar_cell_0.5_μm_thick_by_direct_absorption_percent": 0.0}, "structure": {"cell": {"a": 14.74, "b": 10.445, "c": 10.434, "beta": 134.88}, "sites": [["Gd", "2a", 0, 0, 0], ["Gd", "4c", 0.2174, 0.5307, 0.968], ["Lu", "2a", 0, 0.4956, 0], ["Lu", "2b", 0, 0.0642, 0.5], ["Lu", "2b", 0, 0.5657, 0.5], ["Lu", "4c", 0.003, 0.7795, 0.2525], ["Lu", "4c", 0.0039, 0.283, 0.2568], ["Lu", "4c", 0.2179, 0.0317, 0.4691], ["Lu", "4c", 0.2494, 0.28, 0.7814], ["Lu", "4c", 0.2488, 0.7824, 0.7141], ["O", "4c", 0.0965, 0.4103, 0.7015], ["O", "4c", 0.0963, 0.6514, 0.991], ["O", "4c", 0.0973, 0.9114, 0.4882], ["O", "4c", 0.1015, 0.1547, 0.2144], ["O", "4c", 0.1258, 0.1429, 0.7763], ["O", "4c", 0.1287, 0.9148, 0.9754], ["O", "4c", 0.13, 0.6391, 0.4775], ["O", "4c", 0.1305, 0.4244, 0.2828], ["O", "4c", 0.1367, 0.3726, 0.0188], ["O", "4c", 0.1375, 0.6877, 0.755], ["O", "4c", 0.1425, 0.182, 0.5237], ["O", "4c", 0.1466, 0.8782, 0.2696]], "relaxed_in": "r²SCAN", "starting_structure": "a guess, made by putting other elements into another crystal's structure, and relaxing or resizing it with learned potentials"}, "ground_state": {"method": "r²SCAN", "program": "dft", "energy_above_hull_meV_per_atom": 6, "magnetic_order": "ferrimagnetic", "kind_of_order_is_decided_in_this_method": false}, "notes_on_the_results": {"notes": ["Every transition is moved up by 1.27 eV, which makes the least direct gap 5.23 eV, as in HSE06. That is also its band gap.", "The transition across r²SCAN's least direct gap, at Γ, is allowed: its Kane energy 2|p|²/m is 1.58 eV, as a mean over polarisations. That is summed over the 2 transitions within about 0.03 eV of the lowest. Another strong transition lies only 0.06 eV higher, and isn't counted.", "The polarisations' onsets lie close together: their spread, from where one reaches 1 per μm to where all do, is 0.03 eV.", "Up to 12 eV, the mean ε₂, smoothed, has a peak of 4.7 at 9.5 eV.", "The onsets share the error of HSE06's gap. In our tests on crystals other than halides to which it gave 4 to 6 eV, HSE06 missed 14 measured band gaps by 0.4 eV on average, nearly always too narrow, and 28 edges of absorption by as much, either way.", "The remaining notes are on the crystal's structure and ground state.", "The magnetic order is undecided, since the lowest states are too close to rank with confidence."]}, "run_times": {"this_property": ["HSE06 single point (40 atoms, 2×2×2 k-mesh, spin-polarised): 90 s on 16 vCPUs (AMD EPYC).", "r²SCAN single point with independent-particle optics, 2 runs (40 atoms, 72 k-points, spin-polarised): 8.1 min (1 k-point for the optics, 170 empty bands) and 50 min (222 empty bands) on 16 vCPUs (AMD EPYC).", "Together these used 16 vCPU-hours."]}}